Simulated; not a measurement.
{"formula": "Cs6AlAs3", "space_group": "P2_1/m", "property": "effective masses", "method": {"name": "r²SCAN+rVV10 without spin–orbit coupling or phonons, as the bare bands' conductivity masses, averaged over each edge's carriers at 300 K", "program": "The DFT code and BoltzTraP2 26.3.1", "known_error": "In our tests against HSE06 with spin–orbit coupling, r²SCAN's mean masses were 8% off for the electrons of 12 semiconductors and 13% off for the holes of nine, which were mostly too light."}, "notes": ["A carrier's mass is the harmonic mean over directions.", "The distance to the next band is the least at one k-point, among the states within 0.1 eV of the edge.", "Coordinates of k are in the reciprocal axes of the conventional cell.", "The remaining notes are on the crystal's structure and ground state.", "The gap in r²SCAN+rVV10 is typically 20 to 30% too narrow, by our tests."], "structure": {"cell": {"a": 10.245, "b": 6.253, "c": 11.94, "beta": 101.23}, "sites": [["Cs", "2e", 0.042, 0.25, 0.077], ["Cs", "2e", 0.0549, 0.25, 0.4491], ["Cs", "2e", 0.3696, 0.25, 0.983], ["Cs", "2e", 0.3864, 0.25, 0.3238], ["Cs", "2e", 0.4009, 0.25, 0.6356], ["Cs", "2e", 0.7476, 0.25, 0.2183], ["Al", "2e", 0.8272, 0.25, 0.7222], ["As", "2e", 0.0682, 0.25, 0.7677], ["As", "2e", 0.695, 0.25, 0.8743], ["As", "2e", 0.7144, 0.25, 0.5235]], "relaxed_in": "r²SCAN+rVV10", "starting_structure": "a guess, made by putting other elements into another crystal's structure, and relaxing or resizing it with learned potentials"}, "values": {"electron_mass_mₑ": 0.36, "electron_masses_by_direction_mₑ": {"at 18° from [101]": 0.28, "at 9° from [10−1]": 0.34, "along b": 0.59}, "electron_density_of_states_mass_mₑ": 0.35, "effective_density_of_conduction_states_at_300_K_per_cm3": 5.2e+18, "conduction_bottom_at": "Γ", "distance_to_the_next_conduction_band_eV": 0.44, "hole_mass_mₑ": 1.8, "hole_masses_by_direction_mₑ": {"at 3° from c": 1.3, "along b": 1.9, "at 3° from the normal to the bc plane": 2.7}, "hole_density_of_states_mass_mₑ": 1.9, "effective_density_of_valence_states_at_300_K_per_cm3": 6.7e+19, "valence_top_at": "zone-boundary point k = (0.5, 0, 0)", "distance_to_the_next_valence_band_eV": 0.01}, "ground_state": {"method": "r²SCAN+rVV10", "program": "dft", "energy_above_hull_meV_per_atom": 0, "magnetic_order": "none"}, "run_times": {"this_property": ["r²SCAN+rVV10 single point with band energies, 6 runs (20 atoms, 18 k-points): from 17 s (bands at 28 k-points) to 1.8 min (bands at 193 k-points) on 16 vCPUs (Intel Xeon), summing to 6.8 min.", "BoltzTraP2, band interpolation and Boltzmann transport (20 atoms, 8 bands, 558 irreducible k-points): 12 s on 4 vCPUs (AMD EPYC).", "Together these used 1.8 vCPU-hours."]}}